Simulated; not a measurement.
{"subject": "Diffusion of H as an interstitial along the Σ3 (111)[1-10] symmetric tilt boundary of NiSi2 (fluorite)", "series": ["Interstitials diffusing along the Σ3 (111)[1-10] symmetric tilt boundary of NiSi2 (fluorite), in which the moving element changes", "Diffusion of H as an interstitial along grain boundaries of NiSi2 (fluorite), in which the boundary changes"], "method": "Plane-wave PAW r²SCAN, at a cutoff of 510 eV, with no spin–orbit coupling, zero-point energy, tunnelling or entropy. The periodic cell has 210 sites and one defect, 10.1 Å from its images. Its size is fixed, as are the atoms at its second boundary, 16.4 Å away. The perfect crystal's cell has 96 sites, and meshes that are about as dense. A learned potential proposed the defect's forms and the hops between them, some of several atoms at once, within about 4.5 Å of the boundary. An optimiser of ours then relaxed on r²SCAN's forces the forms that might be lowest, and the forms and saddles of the lowest routes, aiming at 0.03 eV/Å, on 4 k-points and with a Gaussian smearing of 0.25 eV. Those runs had no spin. Hops in which atoms pass from site to site in a ring round the cell, or that take an antisite about half its width from the rest of the defect, were left out. Each relaxed hop was traced from end to end, in steps that move no atom by more than about 0.7 Å, so a short one may have no points but its ends and its top. No frequencies were calculated. Each energy is a single point on 21 k-points, with a search for lower electronic states, extrapolated from a smearing of 0.15 eV. There the program solves a few k-points and interpolates to the rest, and the search's trials take a coarser mesh. The other methods are such single points on r²SCAN's deciding structures, on 21 k-points, scaled to their own volume of NiSi2: PBEsol (480 eV, lengths × 1.0007) and RPBE (480 eV, lengths × 1.0174). Lengths, charges and moments are r²SCAN's. A route is a chain of hops that carries H on without end, at least partly along the named direction, and its migration barrier is its highest point over that defect's lowest form. Each migration barrier counts from the lowest state in its own cell, so where the boundary binds the mover it can have a higher one than the crystal and still carry more.", "known_errors": "In random cases without a gap, a second search, twice as hard and on another potential, changed the easiest direction's value by 0.03 eV on average (2% of the mean value), and by over 0.1 eV in 4 of 32, and the other direction's by 0.02 eV on average (1% of the mean value), and by over 0.1 eV in 3 of 32. In tests, mostly of metals' grain boundaries, a new search in a cell of about twice the area changed the easiest direction's value by 0.15 eV on average (8% of the mean value), and by over 0.1 eV in 7 of 12, and the other direction's by 0.13 eV on average (6% of the mean value), and by over 0.1 eV in 3 of 11. One ordered boundary or interface at 0 K isn't a real one, which is more disordered and has many routes. ", "lab_check": "Too few measurements could be compared to pass or fail our migration barriers in conducting compounds. The mean error of r²SCAN was 1.56 eV for 3 loosely measured activation energies of guests in films of TiN (205% of their size, with all of ours too high). Such measurements disagree widely, and a film may have open gaps between its grains.", "clean_boundary": {"method": "r²SCAN", "crystal": "fluorite", "sigma": 3, "disorientation_deg": 60.0, "energy_J_m2": 0.639, "excess_volume_A": 0.82, "work_of_separation_J_m2": 1.59, "roomiest_hole_radius_A": 2.51, "roomiest_hole_radius_in_the_bulk_A": 2.33, "repeat_in_coincidence_cells": 1, "found_by": "A search of 7,980 trials on interatomic potentials, ranked by the learned PET-MAD, varied the grains' slide, the boundary's number of atoms and its repeat, at the crystal's composition. r²SCAN relaxed the lowest candidates, and this is the lowest of those that ended soundly, or the simplest that ties with it."}, "in_the_perfect_crystal": [{"defect": "H as an interstitial", "searched": {"PET-MAD": {"starts": 23, "forms": 2, "paths": 21}, "r²SCAN": {"forms": 2, "paths": 2, "further_tops_looked_at": 3}}, "forms": [{"form": "A", "H": {"neighbours_A": {"Si": [1.77]}, "next_atom_beyond_those_A": 2.24, "Voronoi_volume_A3": 9.3, "Bader_charge_e": -0.55}, "over_the_lowest_form_eV": {"r²SCAN": 0.0}}, {"form": "B", "H": {"neighbours_A": {"Ni": [1.57], "Si": [1.64, 1.64]}, "next_atom_beyond_those_A": 2.31, "Voronoi_volume_A3": 9.8, "Bader_charge_e": -0.72}, "over_the_lowest_form_eV": {"r²SCAN": 0.21}}], "main_hops": [{"hop": 1, "between_forms": ["B", "B"], "atoms_that_move_A": [["H", 2.16]], "H_at_the_top": {"neighbours_A": {"Ni": [1.48], "Si": [1.91, 1.96, 2.1, 2.15]}, "next_atom_beyond_those_A": 2.81, "Voronoi_volume_A3": 9.0, "Bader_charge_e": -0.34}, "top_over_its_two_ends_eV": {"r²SCAN": [0.02, 0.02]}, "top_over_the_lowest_form_eV": {"r²SCAN": 0.23}}, {"hop": 2, "between_forms": ["B", "B"], "atoms_that_move_A": [["H", 0.73]], "H_at_the_top": {"neighbours_A": {"Si": [1.62, 1.62], "Ni": [1.86, 1.86]}, "next_atom_beyond_those_A": 3.01, "Voronoi_volume_A3": 9.7, "Bader_charge_e": -0.67}, "top_over_its_two_ends_eV": {"r²SCAN": [0.06, 0.06]}, "top_over_the_lowest_form_eV": {"r²SCAN": 0.28}}], "lowest_route_in_any_direction": {"hops_in_a_repeat": 3, "repeat_A": 3.8, "highest_hop": 2, "migration_barrier_eV": {"r²SCAN": 0.28, "PBEsol": 0.41, "RPBE": 0.18}}}], "at_the_boundary": [{"defect": "H as an interstitial", "searched": {"PET-MAD": {"starts": 46, "forms": 8, "paths": 86}, "r²SCAN": {"forms": 1, "paths": 2, "further_tops_looked_at": 2}}, "forms": [{"form": "A", "H": {"height_A": 0.58, "neighbours_A": {"Ni": [1.53], "Si": [1.81]}, "next_atom_beyond_those_A": 2.51, "Voronoi_volume_A3": 13.7, "Bader_charge_e": -0.32}, "over_the_lowest_form_eV": {"r²SCAN": 0.0}}], "main_hops": [{"hop": 1, "between_forms": ["A", "A"], "atoms_that_move_A": [["H", 1.47]], "H_at_the_top": {"height_A": 0.0, "neighbours_A": {"Ni": [1.89, 1.89]}, "next_atom_beyond_those_A": 2.54, "Voronoi_volume_A3": 13.9, "Bader_charge_e": -0.12}, "top_over_its_two_ends_eV": {"r²SCAN": [0.29, 0.29]}, "top_over_the_lowest_form_eV": {"r²SCAN": 0.29}}, {"hop": 2, "between_forms": ["A", "A"], "atoms_that_move_A": [["H", 3.13]], "H_at_the_top": {"height_A": 0.0, "neighbours_A": {"Si": [1.57, 1.58]}, "next_atom_beyond_those_A": 3.02, "Voronoi_volume_A3": 18.5, "Bader_charge_e": -0.76}, "top_over_its_two_ends_eV": {"r²SCAN": [0.72, 0.72]}, "top_over_the_lowest_form_eV": {"r²SCAN": 0.72}}], "lowest_route_along_[1-10]": {"hops_in_a_repeat": 2, "repeat_A": {"[1-10]": 3.81, "[11-2]": 0.0}, "highest_hop": 2, "migration_barrier_eV": {"r²SCAN": 0.72, "PBEsol": 0.83, "RPBE": 0.57}}, "lowest_route_along_[11-2]": {"hops_in_a_repeat": 2, "repeat_A": {"[1-10]": 1.9, "[11-2]": 3.3}, "highest_hop": 2, "migration_barrier_eV": {"r²SCAN": 0.72, "PBEsol": 0.83, "RPBE": 0.57}}}], "result": {"in the perfect crystal": {"migration_barrier_eV": {"r²SCAN": 0.28, "PBEsol": 0.41, "RPBE": 0.18}}, "along [1-10]": {"migration_barrier_eV": {"r²SCAN": 0.72, "PBEsol": 0.83, "RPBE": 0.57}}, "along [11-2]": {"migration_barrier_eV": {"r²SCAN": 0.72, "PBEsol": 0.83, "RPBE": 0.57}}, "segregation_energy_eV_negative_if_bound": {"r²SCAN": -1.58, "PBEsol": -1.36, "RPBE": -1.38}, "easiest_top_over_the_lowest_state_in_the_perfect_crystal_eV": {"r²SCAN": -0.86, "PBEsol": -0.54, "RPBE": -0.8}, "easiest_direction_less_the_perfect_crystal_eV": {"r²SCAN": 0.45, "PBEsol": 0.42, "RPBE": 0.4}, "agreement": "The methods agree on the sign. In r²SCAN, PBEsol and RPBE the migration barrier is higher along the boundary. They span 0.05 eV, or 11% of the largest.", "with_the_segregation_energy_counted": {"about": "That difference plus the segregation energy is the change in the activation energy of the flux that this defect carries, while it's dilute and in equilibrium with the perfect crystal. A strongly bound one soon fills its sites, and then gains less. Another defect may carry more.", "easiest_direction_less_the_perfect_crystal_eV": {"r²SCAN": -1.13, "PBEsol": -0.94, "RPBE": -0.98}, "agreement": "The methods agree on the sign. In r²SCAN, PBEsol and RPBE that flux has a lower activation energy along the boundary. They span 0.19 eV, or 17% of the largest."}, "log10_rates": {"about": "The common logarithm of (kT/h) exp(−E/kT), per second, with that migration barrier as E. The prefactor is assumed, and entropies and correlation are left out, so it may be off by a few powers of ten. It's for a defect that is already there.", "at_100_C": {"easiest direction": {"r²SCAN": 3.2, "PBEsol": 1.7, "RPBE": 5.2, "spread": 3.5}, "perfect crystal": {"r²SCAN": 9.1, "PBEsol": 7.4, "RPBE": 10.5, "spread": 3.1}}, "at_400_C": {"easiest direction": {"r²SCAN": 7.8, "PBEsol": 6.9, "RPBE": 8.9, "spread": 2.0}, "perfect crystal": {"r²SCAN": 11.1, "PBEsol": 10.1, "RPBE": 11.8, "spread": 1.7}}}}, "structures": {"of": "H as an interstitial, at the boundary, relaxed in r²SCAN", "cell_A": [[9.5214, -3.2983, 0.0], [7.6171, 6.5966, 0.0], [0.0, 0.0, 32.7343]], "boundary_at_z_A": 16.37, "symbols": "Si Si Si Si Si Si Si Si Si Si Si Si Si Si Ni Si Si Ni Si Si Ni Si Si Ni Si Si Ni Si Si Ni Si Si Ni Si Si Ni Si Si Ni Si Si Ni Ni Si Si Ni Si Si Ni Si Si Ni Si Si Ni Si Si Ni Si Si Ni Si Si Ni Si Si Ni Si Si Ni Ni Si Si Ni Si Si Ni Si Si Ni Si Si Ni Si Si Ni Si Si Ni Si Si Ni Si Si Ni Si Si Ni Ni Si Si Ni Si Si Ni Si Si Ni Si Si Ni Si Si Ni Si Si Ni Si Si Ni Si Si Ni Si Si Ni Ni Si Si Ni Si Si Ni Si Si Ni Si Si Ni Si Si Ni Si Si Ni Si Si Ni Si Si Ni Si Si Ni Ni Si Si Ni Si Si Ni Si Si Ni Si Si Ni Si Si Ni Si Si Ni Si Si Ni Si Si Ni Si Si Ni Ni Si Si Ni Si Si Ni Si Si Ni Si Si Ni Si Si Ni Si Si Ni Si Si Ni Si Si Ni Si Si Ni H", "lowest_form_A": [[1.9, 0.0, 1.2], [1.9, 0.0, 31.53], [5.71, 0.0, 1.2], [5.71, 0.0, 31.53], [7.62, 3.3, 1.2], [7.62, 3.3, 31.53], [9.52, 0.0, 1.2], [9.52, 0.0, 31.53], [11.43, 3.3, 1.2], [11.43, 3.3, 31.53], [13.33, -0.0, 1.2], [13.33, -0.0, 31.53], [15.23, 3.3, 1.2], [15.23, 3.3, 31.53], [1.9, 2.2, 2.08], [3.81, 1.1, 2.66], [1.9, 2.19, 4.31], [3.81, 1.09, 5.11], [1.9, -0.01, 5.83], [3.81, 1.09, 7.41], [1.9, -0.01, 8.18], [1.91, 2.19, 8.95], [1.9, -0.02, 10.53], [1.91, 2.18, 11.25], [3.81, 1.09, 12.08], [1.89, 2.18, 13.66], [3.81, 1.1, 14.35], [1.87, -0.04, 15.16], [1.9, 0.0, 17.57], [3.81, 1.11, 18.45], [1.9, 2.2, 19.04], [3.81, 1.11, 20.68], [1.91, 2.2, 21.48], [1.91, 0.01, 22.21], [1.91, 2.2, 23.79], [1.9, 0.0, 24.56], [3.81, 1.1, 25.32], [1.9, 0.0, 26.9], [3.81, 1.1, 27.63], [1.9, 2.2, 28.43], [3.81, 1.1, 30.08], [1.9, 2.2, 30.66], [5.71, 2.2, 2.08], [7.62, 1.1, 2.66], [5.71, 2.19, 4.31], [7.62, 1.09, 5.11], [5.71, -0.01, 5.83], [7.62, 1.09, 7.42], [5.71, -0.01, 8.18], [5.71, 2.18, 8.95], [5.71, -0.02, 10.53], [5.7, 2.18, 11.25], [7.62, 1.08, 12.05], [5.73, 2.18, 13.66], [7.62, 1.08, 14.28], [5.74, -0.04, 15.16], [5.71, 0.0, 17.57], [7.62, 1.1, 18.45], [5.72, 2.2, 19.03], [7.62, 1.1, 20.68], [5.71, 2.2, 21.48], [5.71, 0.01, 22.2], [5.71, 2.2, 23.79], [5.71, 0.0, 24.55], [7.62, 1.1, 25.32], [5.71, 0.0, 26.9], [7.62, 1.1, 27.63], [5.71, 2.2, 28.43], [7.62, 1.1, 30.08], [5.71, 2.2, 30.66], [7.62, 5.5, 2.08], [9.52, 4.4, 2.66], [7.62, 5.49, 4.31], [9.52, 4.39, 5.11], [7.62, 3.29, 5.83], [9.52, 4.39, 7.42], [7.61, 3.28, 8.18], [7.62, 5.48, 8.95], [7.62, 3.28, 10.53], [7.61, 5.48, 11.26], [9.52, 4.38, 12.06], [7.6, 5.46, 13.71], [9.52, 4.37, 14.29], [7.62, 3.28, 15.17], [7.62, 3.3, 17.57], [9.52, 4.4, 18.45], [7.62, 5.5, 19.03], [9.52, 4.4, 20.68], [7.62, 5.5, 21.49], [7.62, 3.3, 22.21], [7.62, 5.5, 23.79], [7.62, 3.3, 24.56], [9.52, 4.4, 25.32], [7.62, 3.3, 26.9], [9.52, 4.4, 27.63], [7.62, 5.5, 28.43], [9.52, 4.4, 30.08], [7.62, 5.5, 30.66], [9.52, 2.2, 2.08], [11.43, 1.1, 2.66], [9.52, 2.19, 4.31], [11.42, 1.1, 5.11], [9.52, -0.01, 5.83], [11.42, 1.09, 7.42], [9.52, -0.01, 8.18], [9.52, 2.19, 8.95], [9.52, -0.02, 10.53], [9.52, 2.18, 11.26], [11.43, 1.08, 12.06], [9.53, 2.17, 13.72], [11.44, 1.06, 14.29], [9.52, -0.02, 15.17], [9.52, 0.01, 17.57], [11.42, 1.11, 18.46], [9.52, 2.21, 19.03], [11.42, 1.11, 20.69], [9.52, 2.21, 21.49], [9.52, 0.01, 22.21], [9.52, 2.2, 23.79], [9.52, 0.0, 24.55], [11.42, 1.1, 25.32], [9.52, 0.0, 26.9], [11.42, 1.1, 27.62], [9.52, 2.2, 28.43], [11.42, 1.1, 30.08], [9.52, 2.2, 30.66], [11.42, 5.5, 2.08], [13.33, 4.4, 2.66], [11.42, 5.49, 4.31], [13.33, 4.39, 5.11], [11.42, 3.29, 5.84], [13.33, 4.39, 7.41], [11.42, 3.3, 8.19], [11.42, 5.49, 8.96], [11.42, 3.29, 10.53], [11.42, 5.5, 11.27], [13.33, 4.38, 12.05], [11.42, 5.48, 13.72], [13.33, 4.38, 14.28], [11.43, 3.27, 15.17], [11.43, 3.3, 17.57], [13.33, 4.4, 18.45], [11.43, 5.5, 19.03], [13.33, 4.4, 20.68], [11.43, 5.5, 21.48], [11.42, 3.31, 22.21], [11.43, 5.5, 23.79], [11.42, 3.3, 24.55], [13.33, 4.4, 25.32], [11.42, 3.3, 26.9], [13.33, 4.4, 27.63], [11.42, 5.5, 28.43], [13.33, 4.4, 30.08], [11.42, 5.5, 30.66], [13.33, 2.2, 2.08], [15.23, 1.1, 2.66], [13.33, 2.19, 4.31], [15.23, 1.09, 5.11], [13.33, -0.01, 5.83], [15.23, 1.09, 7.41], [13.33, -0.01, 8.17], [13.33, 2.19, 8.94], [13.33, -0.01, 10.52], [13.32, 2.18, 11.24], [15.23, 1.08, 12.06], [13.33, 2.19, 13.68], [15.22, 1.06, 14.29], [13.33, 0.04, 15.21], [13.33, 0.04, 17.61], [15.24, 1.11, 18.46], [13.33, 2.21, 19.04], [15.24, 1.11, 20.69], [13.33, 2.21, 21.49], [13.33, 0.01, 22.21], [13.33, 2.2, 23.79], [13.33, 0.0, 24.56], [15.23, 1.1, 25.32], [13.33, 0.0, 26.9], [15.23, 1.1, 27.63], [13.33, 2.2, 28.43], [15.23, 1.1, 30.08], [13.33, 2.2, 30.66], [15.23, 5.5, 2.08], [17.14, 4.4, 2.66], [15.23, 5.49, 4.31], [17.14, 4.39, 5.11], [15.23, 3.29, 5.83], [17.14, 4.39, 7.41], [15.23, 3.29, 8.18], [15.24, 5.49, 8.94], [15.23, 3.28, 10.52], [15.24, 5.48, 11.25], [17.14, 4.38, 12.05], [15.24, 5.47, 13.7], [17.14, 4.37, 14.28], [15.23, 3.27, 15.17], [15.24, 3.3, 17.57], [17.14, 4.4, 18.45], [15.24, 5.5, 19.03], [17.14, 4.4, 20.68], [15.24, 5.5, 21.48], [15.24, 3.31, 22.21], [15.24, 5.5, 23.79], [15.23, 3.3, 24.56], [17.14, 4.4, 25.32], [15.23, 3.3, 26.9], [17.14, 4.4, 27.63], [15.23, 5.5, 28.43], [17.14, 4.4, 30.08], [15.23, 5.5, 30.66], [3.81, 1.62, 15.79]], "top_of_the_easiest_route_A": [[1.9, 0.0, 1.2], [1.9, 0.0, 31.53], [5.71, 0.0, 1.2], [5.71, 0.0, 31.53], [7.62, 3.3, 1.2], [7.62, 3.3, 31.53], [9.52, 0.0, 1.2], [9.52, 0.0, 31.53], [11.43, 3.3, 1.2], [11.43, 3.3, 31.53], [13.33, 0.0, 1.2], [13.33, 0.0, 31.53], [15.23, 3.3, 1.2], [15.23, 3.3, 31.53], [1.9, 2.2, 2.07], [3.81, 1.1, 2.65], [1.9, 2.19, 4.3], [3.81, 1.1, 5.1], [1.91, -0.0, 5.81], [3.81, 1.09, 7.4], [1.91, -0.01, 8.15], [1.9, 2.19, 8.92], [1.91, -0.01, 10.5], [1.9, 2.18, 11.22], [3.81, 1.08, 11.99], [1.87, 2.16, 13.64], [3.8, 1.07, 14.21], [1.91, -0.01, 15.16], [1.92, -0.01, 17.58], [3.8, 1.07, 18.52], [1.87, 2.16, 19.09], [3.81, 1.08, 20.74], [1.9, 2.19, 21.52], [1.91, -0.01, 22.24], [1.9, 2.19, 23.82], [1.91, -0.01, 24.58], [3.81, 1.09, 25.34], [1.9, -0.01, 26.92], [3.81, 1.09, 27.64], [1.9, 2.19, 28.44], [3.81, 1.1, 30.09], [1.9, 2.2, 30.66], [5.71, 2.2, 2.07], [7.62, 1.1, 2.65], [5.71, 2.2, 4.3], [7.62, 1.1, 5.09], [5.71, -0.0, 5.81], [7.62, 1.09, 7.4], [5.72, -0.01, 8.16], [5.72, 2.19, 8.92], [5.72, -0.02, 10.5], [5.72, 2.18, 11.22], [7.62, 1.08, 12.04], [5.74, 2.16, 13.64], [7.62, 1.08, 14.28], [5.7, -0.0, 15.16], [5.7, -0.0, 17.58], [7.62, 1.08, 18.46], [5.74, 2.16, 19.09], [7.62, 1.08, 20.7], [5.72, 2.18, 21.52], [5.72, -0.02, 22.23], [5.72, 2.19, 23.82], [5.72, -0.01, 24.58], [7.62, 1.09, 25.34], [5.71, -0.01, 26.92], [7.62, 1.09, 27.64], [5.71, 2.19, 28.44], [7.62, 1.1, 30.09], [5.71, 2.2, 30.66], [7.62, 5.5, 2.07], [9.52, 4.4, 2.64], [7.62, 5.49, 4.3], [9.52, 4.39, 5.09], [7.62, 3.3, 5.81], [9.52, 4.39, 7.39], [7.62, 3.29, 8.15], [7.62, 5.49, 8.92], [7.62, 3.29, 10.5], [7.63, 5.49, 11.22], [9.52, 4.39, 12.04], [7.63, 5.48, 13.68], [9.52, 4.38, 14.28], [7.6, 3.29, 15.16], [7.6, 3.29, 17.58], [9.52, 4.38, 18.46], [7.63, 5.48, 19.06], [9.52, 4.39, 20.7], [7.63, 5.49, 21.51], [7.62, 3.29, 22.24], [7.62, 5.49, 23.82], [7.62, 3.29, 24.58], [9.52, 4.39, 25.34], [7.62, 3.29, 26.92], [9.52, 4.39, 27.65], [7.61, 5.49, 28.44], [9.52, 4.4, 30.09], [7.62, 5.5, 30.66], [9.52, 2.2, 2.07], [11.43, 1.1, 2.65], [9.52, 2.19, 4.3], [11.43, 1.1, 5.1], [9.52, -0.0, 5.81], [11.42, 1.09, 7.4], [9.52, -0.01, 8.16], [9.52, 2.19, 8.92], [9.52, -0.01, 10.5], [9.51, 2.19, 11.22], [11.42, 1.09, 12.0], [9.51, 2.19, 13.68], [11.42, 1.09, 14.22], [9.54, -0.01, 15.16], [9.54, -0.01, 17.58], [11.42, 1.09, 18.51], [9.51, 2.19, 19.05], [11.42, 1.09, 20.74], [9.52, 2.19, 21.51], [9.52, -0.01, 22.23], [9.52, 2.19, 23.81], [9.52, -0.01, 24.58], [11.42, 1.09, 25.34], [9.52, -0.01, 26.92], [11.42, 1.09, 27.64], [9.52, 2.19, 28.44], [11.43, 1.1, 30.09], [9.52, 2.2, 30.66], [11.43, 5.5, 2.07], [13.33, 4.4, 2.64], [11.43, 5.49, 4.3], [13.33, 4.39, 5.09], [11.42, 3.29, 5.81], [13.33, 4.39, 7.4], [11.42, 3.29, 8.15], [11.43, 5.49, 8.92], [11.42, 3.28, 10.5], [11.43, 5.47, 11.22], [13.33, 4.39, 12.04], [11.42, 5.46, 13.68], [13.33, 4.39, 14.28], [11.42, 3.27, 15.16], [11.42, 3.27, 17.58], [13.33, 4.39, 18.46], [11.42, 5.46, 19.06], [13.33, 4.39, 20.7], [11.43, 5.48, 21.51], [11.42, 3.29, 22.24], [11.43, 5.48, 23.82], [11.42, 3.29, 24.58], [13.33, 4.39, 25.34], [11.42, 3.29, 26.92], [13.33, 4.39, 27.64], [11.42, 5.49, 28.44], [13.33, 4.4, 30.09], [11.43, 5.5, 30.66], [13.33, 2.2, 2.07], [15.24, 1.1, 2.65], [13.33, 2.19, 4.3], [15.23, 1.1, 5.1], [13.33, -0.0, 5.82], [15.23, 1.09, 7.4], [13.33, -0.01, 8.16], [13.33, 2.19, 8.92], [13.33, -0.01, 10.5], [13.33, 2.19, 11.22], [15.25, 1.09, 11.99], [13.33, 2.22, 13.64], [15.24, 1.09, 14.21], [13.33, -0.02, 14.81], [13.33, -0.02, 17.93], [15.24, 1.09, 18.52], [13.33, 2.22, 19.09], [15.25, 1.09, 20.74], [13.33, 2.19, 21.52], [13.33, -0.01, 22.23], [13.33, 2.19, 23.82], [13.33, -0.01, 24.57], [15.23, 1.09, 25.34], [13.33, -0.01, 26.92], [15.23, 1.1, 27.64], [13.33, 2.19, 28.44], [15.23, 1.1, 30.09], [13.33, 2.2, 30.66], [15.23, 5.5, 2.07], [17.14, 4.4, 2.65], [15.24, 5.49, 4.3], [17.14, 4.39, 5.09], [15.24, 3.3, 5.81], [17.14, 4.39, 7.4], [15.24, 3.29, 8.16], [15.24, 5.49, 8.93], [15.24, 3.29, 10.5], [15.23, 5.48, 11.24], [17.13, 4.38, 12.04], [15.23, 5.48, 13.7], [17.13, 4.37, 14.28], [15.23, 3.27, 15.16], [15.23, 3.26, 17.58], [17.13, 4.37, 18.46], [15.23, 5.48, 19.04], [17.14, 4.38, 20.7], [15.24, 5.49, 21.5], [15.24, 3.29, 22.23], [15.24, 5.49, 23.8], [15.24, 3.29, 24.58], [17.14, 4.39, 25.34], [15.23, 3.29, 26.92], [17.14, 4.39, 27.64], [15.23, 5.49, 28.44], [17.14, 4.4, 30.09], [15.23, 5.5, 30.66], [3.98, 3.19, 16.37]]}, "run_times": ["search for forms and paths on the learned potential PET-MAD (211 atoms): 5,264 s on 16 vCPUs (AMD EPYC).", "r²SCAN relaxations of forms, paths and saddles in the DFT code, 4 runs (211 atoms): 343 to 1,055 s each on 16 vCPUs (AMD EPYC, Intel Xeon).", "search for forms and paths on the learned potential PET-MAD, 5 runs (97 to 211 atoms): 2 to 1,043 s each on 8 vCPUs (AMD EPYC, Intel Xeon).", "r²SCAN single point, with a search for lower electronic states, in the DFT code, 3 runs (211 atoms): 59 to 62 s each on one H100.", "PBEsol stresses of the perfect crystal, for its lattice, in the DFT code (3 atoms): 6 s on 16 vCPUs (AMD EPYC).", "PBEsol single point, with a search for lower electronic states, in the DFT code, 2 runs (211 atoms): 33 to 36 s each on one H100.", "RPBE stresses of the perfect crystal, for its lattice, in the DFT code (3 atoms): 6 s on 16 vCPUs (AMD EPYC).", "RPBE single point, with a search for lower electronic states, in the DFT code, 2 runs (211 atoms): 34 to 52 s each on one H100.", "r²SCAN single point, with a search for lower electronic states, in the DFT code, in which at least one calculation stopped for want of memory: 170 s on 16 vCPUs (Intel Xeon 6975P-C).", "r²SCAN single point, with a search for lower electronic states, in the DFT code (210 atoms): 1,012 s on 32 vCPUs (Intel Xeon).", "PBEsol single point, with a search for lower electronic states, in the DFT code (210 atoms): 766 s on 16 vCPUs (Intel Xeon 6975P-C).", "RPBE single point, with a search for lower electronic states, in the DFT code (210 atoms): 616 s on 16 vCPUs (AMD EPYC).", "r²SCAN relaxations of forms, paths and saddles in the DFT code, 4 runs (97 atoms): 136 to 993 s each on 8 vCPUs (AMD EPYC).", "r²SCAN single point, with a search for lower electronic states, in the DFT code, 5 runs (96 to 97 atoms): 412 to 1,308 s each on 8 vCPUs (AMD EPYC, AMD EPYC 9755, Intel Xeon).", "PBEsol single point, with a search for lower electronic states, in the DFT code, 4 runs (96 to 97 atoms): 225 to 415 s each on 8 vCPUs (AMD EPYC, Intel Xeon).", "RPBE single point, with a search for lower electronic states, in the DFT code, 4 runs (96 to 97 atoms): 290 to 588 s each on 8 vCPUs (AMD EPYC, Intel Xeon)."]}